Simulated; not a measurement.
{"series": "Reactions of RuCl4 in the gas: exchange at Ru–Cl", "what_changes": "the other molecule", "about": "These values are gathered from the members' own records, and the series may have further members that aren't given here. A pair of members is compared in the methods that have both. The methods disagree on it if two put it in opposite orders, each by more than any stated margin, and it's otherwise too close to tell if one is within that margin. Signs are counted likewise. A percentage is null where the mean size is within the margin. Agreement between methods doesn't show that they're right.", "quantities": [{"quantity": "the reaction's enthalpy at 298 K, in kJ/mol", "methods_and_checks": ["Single points in def2-TZVPD in PySCF, on ωB97X-D3(BJ) structures (or in a few cases ωB97X-V's) that the learned potential OrbMol-v2 proposed, with harmonic thermal terms. Each is one reaction of free molecules in the gas, which was listed by rule, and the pair may react faster in another way. Against measurements on small molecules, ωB97M-V missed three of our five marks. Its reaction enthalpies are off by 7 kJ/mol on average (8%) in 27 cases with no transition metal, which passed, and by 20 (24%) in 14 with one, which missed. Its 16 rates of abstraction are off threefold on average, which passed. Its 12 other rates are off twentyfold, and their changes between like cases by 106%, which missed. The worst are its only two of transition metals: Ti(NMe2)4 with NH3 is ten million times too slow, for no known reason, and Fe(CO)4 with H2, which changes spin, 20,000 times too fast. Its 20 activation energies are off by 7 kJ/mol (42%), which missed. In that order CCSD(T), which lacks that Ti case, is off by 6%, 16%, elevenfold, eightfold and 21%. Four more cases have no calculated rate. Nearly all the rates are of silanes and germanes, and none is of Mo, W, Ru, Rh or Ir, nor of an exchange between centres, a silylation, an addition to an oxo or a transfer of O."], "members": [{"member": "RuCl4 + (CH3)2NNH2 → Ru(CH3N(CH3)NH)Cl3 + HCl", "note": "Its own record has doubts.", "ωB97M-V": -73.0, "PW6B95-D3(BJ)": -65.4, "PBE0-D3(BJ)": -65.2, "r²SCAN-D4": -60.1}, {"member": "RuCl4 + (CH3)3CNH2 → Ru((CH3)3CNH)Cl3 + HCl", "note": "Its own record has doubts.", "ωB97M-V": -48.8, "PW6B95-D3(BJ)": -41.2, "PBE0-D3(BJ)": -45.2, "r²SCAN-D4": -38.8}, {"member": "RuCl4 + Al(C2H5)3 → Ru(C2H5)Cl3 + Al(C2H5)2Cl", "note": "Its own record has doubts.", "ωB97M-V": -164.9, "PW6B95-D3(BJ)": -158.8, "PBE0-D3(BJ)": -159.9, "r²SCAN-D4": -155.4}, {"member": "RuCl4 + Al(CH3)3 → Ru(CH3)Cl3 + Al(CH3)2Cl", "note": "Its own record has doubts.", "ωB97M-V": -138.4, "PW6B95-D3(BJ)": -131.2, "PBE0-D3(BJ)": -132.3, "r²SCAN-D4": -127.0}, {"member": "RuCl4 + Al(N(CH3)2)3 → Ru(N(CH3)2)Cl3 + Al(N(CH3)2)2Cl", "note": "Its own record has doubts.", "ωB97M-V": -125.9, "PW6B95-D3(BJ)": -119.5, "PBE0-D3(BJ)": -126.1, "r²SCAN-D4": -121.2}, {"member": "RuCl4 + AlH(CH3)2 → RuHCl3 + Al(CH3)2Cl", "note": "Its own record has doubts.", "ωB97M-V": -159.0, "PW6B95-D3(BJ)": -149.1, "PBE0-D3(BJ)": -152.2, "r²SCAN-D4": -145.9}, {"member": "RuCl4 + AlH3 → RuHCl3 + AlH2Cl", "note": "Its own record has doubts.", "ωB97M-V": -149.7, "PW6B95-D3(BJ)": -140.0, "PBE0-D3(BJ)": -142.6, "r²SCAN-D4": -136.9}, {"member": "RuCl4 + AlI3 → RuCl3I + AlClI2", "note": "Its own record has doubts.", "ωB97M-V": -46.2, "PW6B95-D3(BJ)": -50.1, "PBE0-D3(BJ)": -47.3, "r²SCAN-D4": -49.6}, {"member": "RuCl4 + BH3 → RuHCl3 + BH2Cl", "note": "Its own record has doubts.", "ωB97M-V": -85.4, "PW6B95-D3(BJ)": -78.3, "PBE0-D3(BJ)": -82.4, "r²SCAN-D4": -72.9}, {"member": "RuCl4 + CH3CH(CH3)OH → Ru(CH3CH(CH3)O)Cl3 + HCl", "note": "Its own record has doubts.", "ωB97M-V": 6.6, "PW6B95-D3(BJ)": 12.2, "PBE0-D3(BJ)": 13.2, "r²SCAN-D4": 7.4}, {"member": "RuCl4 + CH3OH → Ru(CH3O)Cl3 + HCl", "note": "Its own record has doubts.", "ωB97M-V": 17.3, "PW6B95-D3(BJ)": 25.1, "PBE0-D3(BJ)": 23.3, "r²SCAN-D4": 16.4}, {"member": "RuCl4 + GeH4 → RuHCl3 + GeH3Cl", "note": "Its own record has doubts.", "ωB97M-V": -52.1, "PW6B95-D3(BJ)": -43.1, "PBE0-D3(BJ)": -45.8, "r²SCAN-D4": -34.9}, {"member": "RuCl4 + H2O2 → Ru(OOH)Cl3 + HCl", "note": "Its own record has doubts.", "ωB97M-V": -6.0, "PW6B95-D3(BJ)": 0.8, "PBE0-D3(BJ)": -1.6, "r²SCAN-D4": -19.8}, {"member": "RuCl4 + HBr → RuBrCl3 + HCl", "note": "Its own record has doubts.", "ωB97M-V": -17.7, "PW6B95-D3(BJ)": -20.8, "PBE0-D3(BJ)": -20.5, "r²SCAN-D4": -18.4}, {"member": "RuCl4 + HCOOH → Ru(HCOO)Cl3 + HCl (Ru(HCOO)Cl3 as a triplet)", "note": "Its own record has doubts.", "ωB97M-V": 19.6, "PW6B95-D3(BJ)": 22.7, "PBE0-D3(BJ)": 20.1, "r²SCAN-D4": 3.5}, {"member": "RuCl4 + HI → RuCl3I + HCl", "note": "Its own record has doubts.", "ωB97M-V": -34.2, "PW6B95-D3(BJ)": -42.1, "PBE0-D3(BJ)": -41.7, "r²SCAN-D4": -37.8}, {"member": "RuCl4 + HN(CH3)2 → Ru(N(CH3)2)Cl3 + HCl", "note": "Its own record has doubts.", "ωB97M-V": -45.3, "PW6B95-D3(BJ)": -37.4, "PBE0-D3(BJ)": -42.4, "r²SCAN-D4": -38.7}, {"member": "RuCl4 + N2H4 → Ru(NH2NH)Cl3 + HCl (Ru(NH2NH)Cl3 as a triplet)", "note": "Its own record has doubts.", "ωB97M-V": -63.8, "PW6B95-D3(BJ)": -60.2, "PBE0-D3(BJ)": -68.8, "r²SCAN-D4": -75.0}, {"member": "RuCl4 + Si2Cl6 → Ru(SiCl3)Cl3 + SiCl4", "note": "Its own record has doubts.", "ωB97M-V": -143.7, "PW6B95-D3(BJ)": -133.6, "PBE0-D3(BJ)": -131.5, "r²SCAN-D4": -129.5}, {"member": "RuCl4 + Si2H6 → Ru(SiH3)Cl3 + SiH3Cl (Ru(SiH3)Cl3 as a triplet)", "note": "Its own record has doubts.", "ωB97M-V": -141.6, "PW6B95-D3(BJ)": -127.6, "PBE0-D3(BJ)": -128.2, "r²SCAN-D4": -119.2}, {"member": "RuCl4 + Si2H6 → RuHCl3 + SiH3SiH2Cl", "note": "Its own record has doubts.", "ωB97M-V": -72.4, "PW6B95-D3(BJ)": -61.9, "PBE0-D3(BJ)": -65.2, "r²SCAN-D4": -55.4}, {"member": "RuCl4 + SiH(CH3)3 → RuHCl3 + SiCl(CH3)3", "note": "Its own record has doubts.", "ωB97M-V": -102.5, "PW6B95-D3(BJ)": -90.1, "PBE0-D3(BJ)": -94.7, "r²SCAN-D4": -86.0}, {"member": "RuCl4 + SiH2Cl2 → Ru(SiHCl2)Cl3 + HCl (Ru(SiHCl2)Cl3 as a triplet)", "note": "Its own record has doubts.", "ωB97M-V": -51.5, "PW6B95-D3(BJ)": -46.7, "PBE0-D3(BJ)": -56.2, "r²SCAN-D4": -41.7}, {"member": "RuCl4 + SiH2Cl2 → RuHCl3 + SiHCl3", "note": "Its own record has doubts.", "ωB97M-V": -81.4, "PW6B95-D3(BJ)": -70.2, "PBE0-D3(BJ)": -74.0, "r²SCAN-D4": -66.1}, {"member": "RuCl4 + SiH2I2 → RuCl3I + SiH2ClI", "note": "Its own record has doubts.", "ωB97M-V": -49.7, "PW6B95-D3(BJ)": -54.1, "PBE0-D3(BJ)": -50.9, "r²SCAN-D4": -51.9}, {"member": "RuCl4 + SiH3N(CH3)2 → Ru(N(CH3)2)Cl3 + SiH3Cl", "note": "Its own record has doubts.", "ωB97M-V": -84.8, "PW6B95-D3(BJ)": -79.6, "PBE0-D3(BJ)": -84.5, "r²SCAN-D4": -81.0}, {"member": "RuCl4 + SiH4 → Ru(SiH3)Cl3 + HCl (Ru(SiH3)Cl3 as a triplet)", "note": "Its own record has doubts.", "ωB97M-V": -48.8, "PW6B95-D3(BJ)": -40.7, "PBE0-D3(BJ)": -50.4, "r²SCAN-D4": -33.7}, {"member": "RuCl4 + SiHCl3 → Ru(SiCl3)Cl3 + HCl", "note": "Its own record has doubts.", "ωB97M-V": -48.6, "PW6B95-D3(BJ)": -46.5, "PBE0-D3(BJ)": -52.5, "r²SCAN-D4": -40.1}, {"member": "RuCl4 + Zn(C2H5)2 → Ru(C2H5)Cl3 + Zn(C2H5)Cl", "note": "Its own record has doubts.", "ωB97M-V": -152.4, "PW6B95-D3(BJ)": -146.6, "PBE0-D3(BJ)": -148.1, "r²SCAN-D4": -140.8}], "agreement": {"margin": 4.0, "all methods": {"on_each_member's_sign": {"agree": 27, "disagree": 0, "too_close_to_tell": 2}, "on_each_pair's_order": {"agree": 355, "disagree": 11, "too_close_to_tell": 40}}, "PW6B95-D3(BJ) against ωB97M-V": {"on_each_member's_sign": {"agree": 28, "disagree": 0, "too_close_to_tell": 1}, "on_each_pair's_order": {"agree": 366, "disagree": 2, "too_close_to_tell": 38}, "mean_difference": 5.87, "mean_absolute_difference_as_percent_of_the_mean_size": 9.4, "mean_absolute_difference_in_changes_between_members_as_percent_of_their_mean_size": 8.8}, "PBE0-D3(BJ) against ωB97M-V": {"on_each_member's_sign": {"agree": 28, "disagree": 0, "too_close_to_tell": 1}, "on_each_pair's_order": {"agree": 367, "disagree": 0, "too_close_to_tell": 39}, "mean_difference": 3.13, "mean_absolute_difference_as_percent_of_the_mean_size": 6.6, "mean_absolute_difference_in_changes_between_members_as_percent_of_their_mean_size": 9.5}, "r²SCAN-D4 against ωB97M-V": {"on_each_member's_sign": {"agree": 28, "disagree": 0, "too_close_to_tell": 1}, "on_each_pair's_order": {"agree": 356, "disagree": 6, "too_close_to_tell": 44}, "mean_difference": 6.68, "mean_absolute_difference_as_percent_of_the_mean_size": 13.3, "mean_absolute_difference_in_changes_between_members_as_percent_of_their_mean_size": 17.6}}}, {"quantity": "the enthalpy of the fastest path's highest saddle over the free reactants at 298 K, in kJ/mol", "methods_and_checks": ["Single points in def2-TZVPD in PySCF, on ωB97X-D3(BJ) structures (or in a few cases ωB97X-V's) that the learned potential OrbMol-v2 proposed, with harmonic thermal terms. Each is one reaction of free molecules in the gas, which was listed by rule, and the pair may react faster in another way. Against measurements on small molecules, ωB97M-V missed three of our five marks. Its reaction enthalpies are off by 7 kJ/mol on average (8%) in 27 cases with no transition metal, which passed, and by 20 (24%) in 14 with one, which missed. Its 16 rates of abstraction are off threefold on average, which passed. Its 12 other rates are off twentyfold, and their changes between like cases by 106%, which missed. The worst are its only two of transition metals: Ti(NMe2)4 with NH3 is ten million times too slow, for no known reason, and Fe(CO)4 with H2, which changes spin, 20,000 times too fast. Its 20 activation energies are off by 7 kJ/mol (42%), which missed. In that order CCSD(T), which lacks that Ti case, is off by 6%, 16%, elevenfold, eightfold and 21%. Four more cases have no calculated rate. Nearly all the rates are of silanes and germanes, and none is of Mo, W, Ru, Rh or Ir, nor of an exchange between centres, a silylation, an addition to an oxo or a transfer of O."], "members": [{"member": "RuCl4 + (CH3)2NNH2 → Ru(CH3N(CH3)NH)Cl3 + HCl", "note": "Its own record has doubts.", "ωB97M-V": -74.0, "PW6B95-D3(BJ)": -62.7, "PBE0-D3(BJ)": -68.6, "r²SCAN-D4": -70.1}, {"member": "RuCl4 + (CH3)3CNH2 → Ru((CH3)3CNH)Cl3 + HCl", "note": "Its own record has doubts.", "ωB97M-V": 22.4, "PW6B95-D3(BJ)": 24.3, "PBE0-D3(BJ)": 19.9, "r²SCAN-D4": 20.3}, {"member": "RuCl4 + Al(C2H5)3 → Ru(C2H5)Cl3 + Al(C2H5)2Cl", "note": "Its own record has doubts.", "ωB97M-V": -36.1, "PW6B95-D3(BJ)": -41.3, "PBE0-D3(BJ)": -38.1, "r²SCAN-D4": -38.3}, {"member": "RuCl4 + Al(N(CH3)2)3 → Ru(N(CH3)2)Cl3 + Al(N(CH3)2)2Cl", "note": "Its own record has doubts.", "ωB97M-V": -26.7, "PW6B95-D3(BJ)": -34.2, "PBE0-D3(BJ)": -33.1, "r²SCAN-D4": -38.1}, {"member": "RuCl4 + AlI3 → RuCl3I + AlClI2", "note": "Its own record has doubts.", "ωB97M-V": -83.0, "PW6B95-D3(BJ)": -95.7, "PBE0-D3(BJ)": -92.4, "r²SCAN-D4": -84.3}, {"member": "RuCl4 + BH3 → RuHCl3 + BH2Cl", "note": "Its own record has doubts.", "ωB97M-V": -94.6, "PW6B95-D3(BJ)": -97.7, "PBE0-D3(BJ)": -109.8, "r²SCAN-D4": -104.8}, {"member": "RuCl4 + CH3CH(CH3)OH → Ru(CH3CH(CH3)O)Cl3 + HCl", "note": "Its own record has doubts.", "ωB97M-V": 0.1, "PW6B95-D3(BJ)": 6.5, "PBE0-D3(BJ)": -1.7, "r²SCAN-D4": -8.1}, {"member": "RuCl4 + CH3OH → Ru(CH3O)Cl3 + HCl", "note": "Its own record has doubts.", "ωB97M-V": 13.2, "PW6B95-D3(BJ)": 20.7, "PBE0-D3(BJ)": 12.6, "r²SCAN-D4": 5.2}, {"member": "RuCl4 + GeH4 → RuHCl3 + GeH3Cl", "note": "Its own record has doubts.", "ωB97M-V": 64.4, "PW6B95-D3(BJ)": 55.4, "PBE0-D3(BJ)": 47.1, "r²SCAN-D4": 42.1}, {"member": "RuCl4 + H2O2 → Ru(OOH)Cl3 + HCl", "note": "Its own record has doubts.", "ωB97M-V": 18.8, "PW6B95-D3(BJ)": 21.2, "PBE0-D3(BJ)": 11.9, "r²SCAN-D4": -12.3}, {"member": "RuCl4 + HCOOH → Ru(HCOO)Cl3 + HCl (Ru(HCOO)Cl3 as a triplet)", "note": "Its own record has doubts.", "ωB97M-V": 20.6, "PW6B95-D3(BJ)": 23.8, "PBE0-D3(BJ)": 12.9, "r²SCAN-D4": -0.3}, {"member": "RuCl4 + HN(CH3)2 → Ru(N(CH3)2)Cl3 + HCl", "note": "Its own record has doubts.", "ωB97M-V": 8.5, "PW6B95-D3(BJ)": 13.7, "PBE0-D3(BJ)": 6.7, "r²SCAN-D4": 3.5}, {"member": "RuCl4 + N2H4 → Ru(NH2NH)Cl3 + HCl (Ru(NH2NH)Cl3 as a triplet)", "note": "Its own record has doubts.", "ωB97M-V": -64.2, "PW6B95-D3(BJ)": -58.1, "PBE0-D3(BJ)": -73.9, "r²SCAN-D4": -85.6}, {"member": "RuCl4 + Si2H6 → RuHCl3 + SiH3SiH2Cl", "note": "Its own record has doubts.", "ωB97M-V": 54.1, "PW6B95-D3(BJ)": 50.0, "PBE0-D3(BJ)": 43.9, "r²SCAN-D4": 51.8}, {"member": "RuCl4 + SiH(CH3)3 → RuHCl3 + SiCl(CH3)3", "note": "Its own record has doubts.", "ωB97M-V": 24.1, "PW6B95-D3(BJ)": 25.9, "PBE0-D3(BJ)": 18.7, "r²SCAN-D4": 28.6}, {"member": "RuCl4 + SiH2Cl2 → RuHCl3 + SiHCl3", "note": "Its own record has doubts.", "ωB97M-V": 59.2, "PW6B95-D3(BJ)": 56.0, "PBE0-D3(BJ)": 50.0, "r²SCAN-D4": 58.6}, {"member": "RuCl4 + SiH2I2 → RuCl3I + SiH2ClI", "note": "Its own record has doubts.", "ωB97M-V": 67.6, "PW6B95-D3(BJ)": 52.3, "PBE0-D3(BJ)": 48.7, "r²SCAN-D4": 52.8}, {"member": "RuCl4 + SiH3N(CH3)2 → Ru(N(CH3)2)Cl3 + SiH3Cl", "note": "Its own record has doubts.", "ωB97M-V": -38.8, "PW6B95-D3(BJ)": -35.2, "PBE0-D3(BJ)": -39.1, "r²SCAN-D4": -35.6}, {"member": "RuCl4 + SiHCl3 → Ru(SiCl3)Cl3 + HCl", "note": "Its own record has doubts.", "ωB97M-V": 104.5, "PW6B95-D3(BJ)": 94.3, "PBE0-D3(BJ)": 88.4, "r²SCAN-D4": 78.1}], "agreement": {"margin": 4.0, "all methods": {"on_each_member's_sign": {"agree": 15, "disagree": 2, "too_close_to_tell": 2}, "on_each_pair's_order": {"agree": 148, "disagree": 8, "too_close_to_tell": 15}}, "PW6B95-D3(BJ) against ωB97M-V": {"on_each_member's_sign": {"agree": 18, "disagree": 0, "too_close_to_tell": 1}, "on_each_pair's_order": {"agree": 156, "disagree": 0, "too_close_to_tell": 15}, "mean_difference": -1.1, "mean_absolute_difference_as_percent_of_the_mean_size": 13.7, "mean_absolute_difference_in_changes_between_members_as_percent_of_their_mean_size": 13.3}, "PBE0-D3(BJ) against ωB97M-V": {"on_each_member's_sign": {"agree": 18, "disagree": 0, "too_close_to_tell": 1}, "on_each_pair's_order": {"agree": 158, "disagree": 1, "too_close_to_tell": 12}, "mean_difference": -7.16, "mean_absolute_difference_as_percent_of_the_mean_size": 16.8, "mean_absolute_difference_in_changes_between_members_as_percent_of_their_mean_size": 11.5}, "r²SCAN-D4 against ωB97M-V": {"on_each_member's_sign": {"agree": 15, "disagree": 1, "too_close_to_tell": 3}, "on_each_pair's_order": {"agree": 150, "disagree": 8, "too_close_to_tell": 13}, "mean_difference": -9.29, "mean_absolute_difference_as_percent_of_the_mean_size": 22.8, "mean_absolute_difference_in_changes_between_members_as_percent_of_their_mean_size": 18.9}}}]}